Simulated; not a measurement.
{"formula": "Y3Ni4In7", "space_group": "C2/m", "property": "orbital make-up of the electronic states", "method": {"name": "r²SCAN, with Löwdin's projections of the states", "program": "our DFT code", "known_error": "In our tests on 61 crystals, our DFT code and VASP agreed within 0.05 eV on a centre and 1 point on a share nine times in ten, but another choice of orbitals often changes a share by 10 to 60% of itself, and typically moves a centre by 0.1 eV, or by 0.3 for an early metal's d and 0.7 for a metal's p."}, "notes": ["Our DFT code projects the states on free atoms' orbitals, made orthogonal by Löwdin's method, and our own script averages over energy, so counts and shares are approximate.", "A shell's centre is the mean energy of the middle 80% of its filled states, over all its element's atoms, and its marks are the means around their 10% and 90% points. Its count includes its share of the bonds, so a formally empty shell has one too.", "Energies are from the Fermi level, and states are counted down to −12 eV, or −17 for Y 4d, In 5s and In 5p. A shell may have gaps between its marks, so its centre is a mean and needn't be a level. Weight in a distant band can pull a mark far out, and the centre too.", "Densities of states are of both spins, and are converged to about 5%, except beside narrow peaks and in dips. Those at the Fermi level are averaged over about 0.1 eV, so beside a steep edge they take in its tail.", "The rest of the states lies in shells that aren't named, such as most elements' outer s, or in no orbital, as between the atoms. Most metals' empty p shells aren't projected on, so their neighbours' counts and shares take in part of that weight.", "The d shell of Y is wide enough to take in part of the neighbours' states, so its weight in the filled states and at the Fermi level can be too high.", "These states are calculated without spin–orbit coupling, which would split In 5p."], "values": {"filled_shells": {"Y 4d": {"electrons_per_atom": 2.1, "centre_eV": -2.19, "lower_mark_eV": -6.0, "upper_mark_eV": -0.3}, "Ni 3d": {"electrons_per_atom": 8.9, "centre_eV": -1.61, "lower_mark_eV": -2.5, "upper_mark_eV": -0.8}, "In 5s": {"electrons_per_atom": 1.1, "centre_eV": -5.99, "lower_mark_eV": -8.8, "upper_mark_eV": -2.2}, "In 5p": {"electrons_per_atom": 2.3, "centre_eV": -3.04, "lower_mark_eV": -7.1, "upper_mark_eV": -0.6}}, "states_at_the_fermi_level_per_eV_per_atom": 0.48, "mean_states_per_eV_per_atom_in_ranges_from_the_fermi_level": {"−1.5 to 0 eV": 1.07, "−0.3 to 0 eV": 0.57, "0 to 0.3 eV": 0.47, "0 to 1.5 eV": 0.45}, "shares_at_the_fermi_level_percent": {"In 5p": 34, "Y 4d": 28, "Ni 3d": 27, "In 5s": 4, "the rest": 7}, "states_at_the_fermi_level_per_eV_per_atom_of_its_element": {"Y 4d": 0.62, "Ni 3d": 0.45, "In 5s": 0.038, "In 5p": 0.33}}, "structure": {"cell": {"a": 16.239, "b": 4.296, "c": 9.818, "beta": 124.57}, "sites": [["Y", "2a", 0, 0, 0], ["Y", "4i", 0.3094, 0, 0.3002], ["Ni", "4i", 0.1184, 0, 0.8348], ["Ni", "4i", 0.3342, 0, 0.7245], ["In", "2c", 0, 0, 0.5], ["In", "4i", 0.1639, 0, 0.4221], ["In", "4i", 0.3165, 0, 0.9687], ["In", "4i", 0.4942, 0, 0.7227]], "relaxed_in": "r²SCAN", "starting_structure": "a guess, made by putting other elements into a known structure and scaling its cell"}, "ground_state": {"method": "r²SCAN", "program": "our DFT code", "energy_above_hull_meV_per_atom": 54, "magnetic_order": "none"}, "notes_on_the_results": {"notes": ["Within 1.5 eV of the Fermi level the density of states, per eV and atom and averaged over about 0.1 eV, is highest (3.43) at the lower end of that range. Within 1.5 eV of the Fermi level it is lowest (0.39) at the upper end of that range."]}, "run_times": {"this_property": ["Our DFT code, r²SCAN single point with density of states (14 atoms, 9×9×9 k-mesh, 17×17×17 k-mesh for the density of states): 8.0 min on 16 vCPUs (Intel Xeon)."]}}